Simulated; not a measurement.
{"material": "P6/mmm YSi₂(10-10) on I-42d ZnSnP₂(100)", "family": "metals on semiconductors and insulators", "design": {"substrate": "ZnSnP2", "film": "YSi2 P6/mmm", "fit": 1}, "method": "One abrupt interface between two stoichiometric slabs in vacuum, at 0 K, with the film strained to the substrate. Indices are on the axes of each space group's standard setting. Each crystal was relaxed beforehand in r²SCAN+rVV10 in VASP. The learned potential PET-MAD ranked its faces and endings, and with D3 chose the arrangement, and but for magnetic metals and some other magnets set the film's thinning and inner displacements and each slab's far face, which DFT holds as they are. r²SCAN+rVV10 in our DFT code (PAW, 480 eV, dipole correction) relaxed up to 6 Å on each side of the interface, and the same atoms of each slab alone, for up to three pairs of endings. The values are those of the pair with the highest work of separation less the cost of its two cuts, which is the potential's less what the bare slabs gain in DFT. Band edges are those of the unstrained bulk crystals in HSE06, plus any spin–orbit shift from r²SCAN in VASP, lined up by the atoms' potentials in each slab's middle, and followed to the interface along any field there.", "check_against_measurements": {"summary": "The barriers were compared with published measurements on 249 pairs, whatever face was measured and with a pair's two barriers related by its measured gap, and were 0.45 eV off for electrons and 0.53 for holes (root mean square), with the largest misses on wide gaps. Their differences between two substrates under one metal beat predicting none, though for electrons only narrowly without the gaps of over 5 eV, but those between two metals on one substrate didn't: they were 0.44 eV off against 0.38, though 70% of those measured at 0.2 eV or more had the right sign. The works were compared with those of 62 pairs, mostly from liquid drops on ceramics or glass and then raised by 28% (the median by which the solid metals' calculated surface energies exceed their liquids' measured surface tensions), and were 0.76 J/m² too high on average, most of all on nitrides, SiC and diamond, and their differences were worse than predicting none (1.04 against 0.54 J/m²). The dipole is unchecked. Where two metals' barriers were calculated to differ by 0.65 eV or more, the measured difference was typically a third of that, so a ranking of metals is the calculation's, and may not hold in real contacts. The 25 electron barriers that were calculated at 0.6 eV or less, with 1.5 eV or more for holes, were 0.5 eV too low on average. About a fifth of the library was added after this comparison: most of its magnets, ordered alloys and semimetals, every crystal of over 24 atoms, and those with Pr, Nd or a noble gas. Eleven electron barriers with those metals, seven of them Cr's, were then 0.77 eV off, or 0.43 without Cr on BN, which was 2.2 eV too low. Three more were stopped unfinished.", "properties": {"electron barrier": {"bar": "missed, with an error in a change of substrate of 0.63 eV, against a bar of 0.40 and 1.31 for predicting no change", "least_change_taken_as_resolved": "0.65 eV"}, "hole barrier": {"bar": "missed, with an error in a change of substrate of 0.80 eV, against a bar of 0.40 and 1.71 for predicting no change", "least_change_taken_as_resolved": "0.8 eV"}}, "failed": {"a barrier's change between two metals on one substrate": "an error of 0.44 eV, against a bar of 0.40 and 0.38 for predicting no change", "work of separation": "an error in a change of 1.04 J/m², against a bar of 0.45 and 0.54 for predicting no change"}}, "warnings": ["Nothing tests how far the two crystals would react in time, or whether this interface could be grown. Other faces, endings or oxygen contents can give very different values."], "caution": "Some of these results are doubtful; see the notes after them.", "substrate": {"formula": "ZnSnP2", "space_group": "I-42d", "lattice_lengths_A": [5.631, 5.631, 11.285], "face": "(100)", "cells_in_the_ending": 1, "outer_planes_before_relaxing": "P₂, Zn₂Sn₂ at 1.5 Å, P₄ at 2.9 Å (the cut goes through a plane of P₄, and leaves it partly filled, with P₂)", "on_the_relaxed_bare_face": "each element's outermost atom lies at a depth of 0.0 Å for P, 1.4 Å for Sn and 1.6 Å for Zn", "hse06_gap_eV": 1.72, "r2scan_rvv10_gap_without_spin_orbit_coupling_eV": 1.29, "spin_orbit_coupling_included": true, "bare_ionisation_energy_eV": 5.56, "bare_electron_affinity_eV": 3.84}, "film": {"formula": "YSi2", "space_group": "P6/mmm", "lattice_lengths_A": [4.067, 4.067, 3.975], "face": "(10-10)", "cells_in_the_ending": 1, "outer_planes_before_relaxing": "Si, Y at 1.2 Å, Si at 2.3 Å", "on_the_relaxed_bare_face": "each element's outermost atom lies at a depth of 0.0 Å for Si and 2.2 Å for Y", "note": "The lattice lengths are the unstrained crystal's, and the bare levels the strained film's.", "bare_work_function_eV": 4.82}, "fit": "4 cells of YSi₂(10-10) on 1 of ZnSnP₂(100), with [1-213] along [010], in 63.5 Å² and 112 atoms; the film is strained by +0.3% and −2.0% in the plane and +1.7% along its normal", "values": {"electron_barrier_eV": 0.78, "hole_barrier_eV": 0.93, "work_of_separation_J_per_m2": 1.49, "shortest_distance_across_A": 2.32, "interface_dipole_eV": 0.2}, "standard_errors": {}, "definitions": {"electron_barrier_eV": "The substrate's conduction edge less the Fermi level.", "hole_barrier_eV": "The Fermi level less the substrate's valence edge.", "work_of_separation_J_per_m2": "The energy to part the interface into two relaxed slabs, with the film still strained.", "shortest_distance_across_A": "The shortest distance between an atom of the substrate and one of the film.", "interface_dipole_eV": "How far joining raises the film's levels against the substrate's, from where a common vacuum level puts them."}, "search": ["the learned potential PET-MAD, with D3's dispersion, relaxed 32 placings, and has a work of separation of 1.53 J/m² for this one", "ZnSnP₂ ends, before relaxing and in one cell of its face, in P₂, Zn₂Sn₂ at 1.5 Å, P₄ at 2.9 Å (the cut goes through a plane of P₄, and leaves it partly filled, with P₂)", "YSi₂ ends, before relaxing and in one cell of its face, in Si, Y at 1.2 Å, Si at 2.3 Å"], "other_endings": [], "bonding": "shortest distance across 2.32 Å (Si–P, the film's atom first); contacts within 1.17 times their covalent radii and 0.7 Å of both atoms' shortest: Si–P 4.7 per nm² at 2.32–2.35 Å, Si–Zn 4.7 per nm² at 2.39–2.43 Å, Si–Sn 1.6 per nm² at 2.58 Å, Y–P 6.3 per nm² at 2.96–3.01 Å, Y–Sn 1.6 per nm² at 3.58 Å", "structure": {"cell_A": [[5.631, 0.0, 0.0], [0.0, 11.285, 0.0], [0.0, 0.0, 50.4]], "symbols": "P P Zn Zn Sn Sn P P P P Zn Zn Sn Sn P P P P Zn Zn Sn Sn P P P P Zn Zn Sn Sn P P P P Zn Zn Sn Sn P P P P Zn Zn Sn Sn P P P P Zn Zn Sn Sn P P P P Zn Zn Sn Sn P P Si Y Si Si Y Si Si Y Si Si Y Si Si Y Si Si Y Si Si Y Si Si Y Si Si Y Si Si Y Si Si Y Si Si Y Si Si Y Si Si Y Si Si Y Si Si Y Si", "substrate_atoms": 64, "positions_from_the_learned_potential_A": [[3.42, 9.41, 7.05], [1.91, 7.8, 7.08], [2.51, 6.19, 8.67], [0.53, 2.21, 8.94], [2.36, 0.15, 8.46], [5.53, 8.64, 8.5], [1.47, 4.25, 9.69], [4.26, 1.26, 9.88], [4.21, 7.05, 9.97], [1.33, 9.9, 10.17], [5.59, 11.28, 11.39], [2.81, 8.47, 11.32], [0.03, 5.6, 11.35], [2.88, 2.81, 11.3], [4.22, 9.87, 12.63], [1.53, 7.05, 12.75], [1.28, 1.41, 12.75], [4.22, 4.23, 12.87], [2.82, 5.64, 14.16], [0.0, 2.82, 14.16], [2.82, 11.28, 14.16], [0.0, 8.46, 14.16], [1.41, 4.23, 15.44], [4.35, 1.41, 15.57], [4.1, 7.05, 15.57], [1.41, 9.87, 15.69], [0.0, 0.0, 16.97], [2.82, 8.46, 16.97], [0.0, 5.64, 16.97], [2.82, 2.82, 16.97], [4.22, 9.87, 18.26], [1.53, 7.05, 18.38], [1.28, 1.41, 18.38], [4.22, 4.23, 18.5], [2.82, 5.64, 19.79], [0.0, 2.82, 19.79], [2.82, 0.0, 19.79], [0.0, 8.46, 19.79], [1.41, 4.23, 21.07], [4.35, 1.41, 21.2], [4.1, 7.05, 21.2], [1.41, 9.87, 21.32], [0.0, 0.0, 22.6], [2.82, 8.46, 22.6], [0.0, 5.64, 22.6], [2.82, 2.82, 22.6], [4.22, 9.87, 23.89], [1.54, 7.05, 24.01], [1.32, 1.37, 24.01], [4.21, 4.24, 24.13], [2.8, 5.65, 25.45], [5.63, 2.79, 25.32], [2.83, 11.26, 25.46], [0.01, 8.46, 25.41], [1.32, 4.19, 26.64], [4.41, 1.43, 26.81], [4.1, 7.09, 26.82], [1.41, 9.83, 26.99], [5.62, 11.25, 28.22], [2.81, 8.42, 28.31], [5.62, 5.66, 28.23], [2.9, 2.94, 28.14], [1.59, 1.25, 29.61], [3.55, 4.89, 29.71], [1.43, 4.2, 43.35], [4.25, 4.2, 42.26], [4.26, 1.38, 41.07], [0.03, 2.8, 39.84], [2.84, 2.8, 38.63], [0.02, 2.8, 37.52], [1.43, 4.21, 36.3], [4.25, 4.19, 35.17], [4.02, 1.18, 33.91], [0.05, 2.71, 32.9], [2.94, 2.87, 31.74], [0.12, 2.8, 30.55], [1.43, 9.85, 43.35], [4.25, 9.85, 42.26], [4.26, 7.02, 41.07], [0.03, 8.44, 39.84], [2.84, 8.44, 38.63], [0.02, 8.44, 37.52], [1.43, 9.85, 36.3], [4.28, 9.84, 35.24], [4.2, 6.97, 33.99], [0.01, 8.53, 32.96], [2.75, 8.44, 31.73], [5.57, 8.4, 30.64], [4.25, 1.38, 43.35], [1.44, 1.38, 42.26], [1.44, 9.85, 41.07], [2.84, 11.27, 39.84], [0.02, 11.26, 38.63], [2.84, 11.26, 37.52], [4.25, 1.39, 36.3], [1.4, 1.41, 35.24], [1.66, 10.06, 33.93], [2.83, 0.02, 31.17], [0.02, 11.24, 31.79], [4.12, 10.0, 29.59], [4.25, 7.02, 43.35], [1.44, 7.02, 42.26], [1.44, 4.2, 41.07], [2.84, 5.62, 39.84], [0.02, 5.62, 38.63], [2.84, 5.62, 37.52], [4.25, 7.03, 36.3], [1.43, 7.05, 35.18], [1.47, 4.26, 33.98], [2.79, 5.66, 32.61], [5.6, 5.6, 31.72], [1.92, 6.59, 29.67]], "relaxed_positions_A": [[3.42, 9.41, 7.05], [1.91, 7.8, 7.08], [2.51, 6.19, 8.67], [0.53, 2.21, 8.94], [2.36, 0.15, 8.46], [5.53, 8.64, 8.5], [1.47, 4.25, 9.69], [4.26, 1.26, 9.88], [4.21, 7.05, 9.97], [1.33, 9.9, 10.17], [5.59, 11.28, 11.39], [2.81, 8.47, 11.32], [0.03, 5.6, 11.35], [2.88, 2.81, 11.3], [4.22, 9.87, 12.63], [1.53, 7.05, 12.75], [1.28, 1.41, 12.75], [4.22, 4.23, 12.87], [2.82, 5.64, 14.16], [0.0, 2.82, 14.16], [2.82, 11.28, 14.16], [0.0, 8.46, 14.16], [1.41, 4.23, 15.44], [4.35, 1.41, 15.57], [4.1, 7.05, 15.57], [1.41, 9.87, 15.69], [0.0, 0.0, 16.97], [2.82, 8.46, 16.97], [0.0, 5.64, 16.97], [2.82, 2.82, 16.97], [4.22, 9.87, 18.26], [1.53, 7.05, 18.38], [1.28, 1.41, 18.38], [4.22, 4.23, 18.5], [2.82, 5.64, 19.79], [0.0, 2.82, 19.79], [2.82, 0.0, 19.79], [0.0, 8.46, 19.79], [1.41, 4.23, 21.07], [4.35, 1.41, 21.2], [4.1, 7.05, 21.2], [1.41, 9.87, 21.32], [0.0, 0.0, 22.6], [2.82, 8.46, 22.6], [0.0, 5.64, 22.6], [2.82, 2.82, 22.6], [4.22, 9.87, 23.89], [1.54, 7.05, 24.01], [1.31, 1.38, 24.01], [4.2, 4.24, 24.14], [2.79, 5.64, 25.45], [5.62, 2.79, 25.34], [2.83, 11.27, 25.46], [0.01, 8.46, 25.41], [1.32, 4.19, 26.66], [4.39, 1.43, 26.82], [4.1, 7.08, 26.81], [1.42, 9.84, 26.98], [5.62, 11.26, 28.2], [2.81, 8.43, 28.28], [5.61, 5.65, 28.24], [2.9, 2.96, 28.17], [1.55, 1.25, 29.61], [3.49, 4.95, 29.7], [1.45, 4.2, 43.37], [4.27, 4.2, 42.27], [4.27, 1.38, 41.09], [0.04, 2.8, 39.86], [2.86, 2.8, 38.64], [0.04, 2.8, 37.54], [1.45, 4.21, 36.32], [4.25, 4.2, 35.2], [4.06, 1.21, 33.94], [0.07, 2.7, 32.91], [2.93, 2.85, 31.74], [0.07, 2.81, 30.57], [1.45, 9.85, 43.37], [4.27, 9.85, 42.27], [4.27, 7.03, 41.09], [0.04, 8.44, 39.86], [2.86, 8.44, 38.64], [0.04, 8.44, 37.54], [1.45, 9.85, 36.32], [4.3, 9.83, 35.27], [4.2, 6.97, 34.02], [-0.0, 8.51, 32.97], [2.77, 8.43, 31.76], [5.62, 8.39, 30.66], [4.26, 1.38, 43.37], [1.45, 1.38, 42.27], [1.46, 9.85, 41.09], [2.86, 11.27, 39.86], [0.04, 11.27, 38.64], [2.86, 11.27, 37.54], [4.26, 1.39, 36.32], [1.42, 1.41, 35.27], [1.64, 10.02, 33.97], [2.85, 0.01, 31.07], [0.05, 11.24, 31.81], [4.17, 9.95, 29.58], [4.26, 7.02, 43.37], [1.45, 7.03, 42.27], [1.46, 4.2, 41.09], [2.86, 5.62, 39.86], [0.04, 5.62, 38.64], [2.86, 5.62, 37.54], [4.26, 7.03, 36.32], [1.44, 7.03, 35.2], [1.47, 4.26, 34.01], [2.79, 5.64, 32.65], [5.6, 5.59, 31.74], [1.89, 6.66, 29.66]], "largest_force_eV_per_A": 0.016}, "notes_on_the_results": {"known_limit": "Against measurements of liquid metals on crystals with a gap, this method's works of separation did worse than predicting no change. They are those of ideal, clean faces, and can be many times the measured ones, above all on diamond, SiC and nitrides. Our DFT code often warns that a k-mesh, which is shifted off Γ, lacks the crystal's symmetry. For 107 bulk crystals with that warning, the HSE06 gaps were within 0.1 eV of VASP's. Its effect on the slabs is untested. ", "warnings": ["ZnSnP₂'s bare levels, and so the dipole, are those of its partly filled plane, and may be far from a real surface's. So may the line-up, where the crystals hardly bond.", "The joined cell has rearranged, moving an atom of Si in YSi₂ by 2.0 Å, and another search could end elsewhere.", "The crystals have begun to react or mix, and the values include that. These atoms have lost at least half of their shortest bonds to their own crystal, and are bonded to the other: 1 Si of YSi₂ (from Si to P).", "Alone, the slab of YSi₂ has rearranged, moving an atom of Si by 2.4 Å, much as in the joined cell. Its bare levels are that slab's, and the work is measured against it."]}, "run_times": ["structure search with the learned potential PET-MAD and D3 (112 atoms): 235 s on 16 vCPUs (AMD EPYC).", "r²SCAN+rVV10 potentials and edges of a bulk crystal in our DFT code (8 atoms): 7 s on 16 vCPUs (AMD EPYC).", "HSE06 band edges of a bulk crystal in our DFT code (8 atoms): 9 s on 16 vCPUs (AMD EPYC).", "r²SCAN+rVV10 relaxation of a slab in our DFT code, 3 runs (48 to 112 atoms): 73 to 269 s each on 16 vCPUs (Intel Xeon).", "r²SCAN+rVV10 single point of a slab in our DFT code, 3 runs (48 to 112 atoms): 46 to 748 s each on 16 vCPUs (Intel Xeon)."]}